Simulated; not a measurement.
{"series": "Reactions of W(CH3)6 in the gas: insertion at W–CH3", "what_changes": "the other molecule", "about": "These values are gathered from the members' own records, and the series may have further members that aren't given here. A pair of members is compared in the methods that have both. The methods disagree on it if two put it in opposite orders, each by more than any stated margin, and it's otherwise too close to tell if one is within that margin. Signs are counted likewise. A percentage is null where the mean size is within the margin. Agreement between methods doesn't show that they're right.", "quantities": [{"quantity": "the reaction's enthalpy at 298 K, in kJ/mol", "methods_and_checks": ["Single points in def2-TZVPD in PySCF, on ωB97X-D3(BJ) structures (or in a few cases ωB97X-V's) that the learned potential OrbMol-v2 proposed, with harmonic thermal terms. Each is one reaction of free molecules in the gas, which was listed by rule, and the pair may react faster in another way. Against measurements on small molecules, ωB97M-V missed three of our five marks. Its reaction enthalpies are off by 7 kJ/mol on average (8%) in 27 cases with no transition metal, which passed, and by 20 (24%) in 14 with one, which missed. Its 16 rates of abstraction are off threefold on average, which passed. Its 12 other rates are off twentyfold, and their changes between like cases by 106%, which missed. The worst are its only two of transition metals: Ti(NMe2)4 with NH3 is ten million times too slow, for no known reason, and Fe(CO)4 with H2, which changes spin, 20,000 times too fast. Its 20 activation energies are off by 7 kJ/mol (42%), which missed. In that order CCSD(T), which lacks that Ti case, is off by 6%, 16%, elevenfold, eightfold and 21%. Four more cases have no calculated rate. Nearly all the rates are of silanes and germanes, and none is of Mo, W, Ru, Rh or Ir, nor of an exchange between centres, a silylation, an addition to an oxo or a transfer of O."], "members": [{"member": "W(CH3)6 + SiCl2 → W(SiCl2CH3)(CH3)5", "note": "Its own record has doubts.", "ωB97M-V": -219.5, "PW6B95-D3(BJ)": -230.2, "PBE0-D3(BJ)": -244.0, "r²SCAN-D4": -234.7}, {"member": "W(CH3)6 + SiF2 → W(SiF2CH3)(CH3)5", "note": "Its own record has doubts.", "ωB97M-V": -200.2, "PW6B95-D3(BJ)": -212.3, "PBE0-D3(BJ)": -226.3, "r²SCAN-D4": -225.5}, {"member": "W(CH3)6 + SiH2 → W(SiH2CH3)(CH3)5", "note": "Its own record has doubts.", "ωB97M-V": -275.4, "PW6B95-D3(BJ)": -288.9, "PBE0-D3(BJ)": -300.8, "r²SCAN-D4": -296.1}], "agreement": {"margin": 4.0, "all methods": {"on_each_member's_sign": {"agree": 3, "disagree": 0}, "on_each_pair's_order": {"agree": 3, "disagree": 0}}, "PW6B95-D3(BJ) against ωB97M-V": {"on_each_member's_sign": {"agree": 3, "disagree": 0}, "on_each_pair's_order": {"agree": 3, "disagree": 0}, "mean_difference": -12.1, "mean_absolute_difference_as_percent_of_the_mean_size": 5.2, "mean_absolute_difference_in_changes_between_members_as_percent_of_their_mean_size": 3.7}, "PBE0-D3(BJ) against ωB97M-V": {"on_each_member's_sign": {"agree": 3, "disagree": 0}, "on_each_pair's_order": {"agree": 3, "disagree": 0}, "mean_difference": -25.3, "mean_absolute_difference_as_percent_of_the_mean_size": 10.9, "mean_absolute_difference_in_changes_between_members_as_percent_of_their_mean_size": 2.1}, "r²SCAN-D4 against ωB97M-V": {"on_each_member's_sign": {"agree": 3, "disagree": 0}, "on_each_pair's_order": {"agree": 3, "disagree": 0}, "mean_difference": -20.4, "mean_absolute_difference_as_percent_of_the_mean_size": 8.8, "mean_absolute_difference_in_changes_between_members_as_percent_of_their_mean_size": 13.4}}}, {"quantity": "the enthalpy of the fastest path's highest saddle over the free reactants at 298 K, in kJ/mol", "methods_and_checks": ["Single points in def2-TZVPD in PySCF, on ωB97X-D3(BJ) structures (or in a few cases ωB97X-V's) that the learned potential OrbMol-v2 proposed, with harmonic thermal terms. Each is one reaction of free molecules in the gas, which was listed by rule, and the pair may react faster in another way. Against measurements on small molecules, ωB97M-V missed three of our five marks. Its reaction enthalpies are off by 7 kJ/mol on average (8%) in 27 cases with no transition metal, which passed, and by 20 (24%) in 14 with one, which missed. Its 16 rates of abstraction are off threefold on average, which passed. Its 12 other rates are off twentyfold, and their changes between like cases by 106%, which missed. The worst are its only two of transition metals: Ti(NMe2)4 with NH3 is ten million times too slow, for no known reason, and Fe(CO)4 with H2, which changes spin, 20,000 times too fast. Its 20 activation energies are off by 7 kJ/mol (42%), which missed. In that order CCSD(T), which lacks that Ti case, is off by 6%, 16%, elevenfold, eightfold and 21%. Four more cases have no calculated rate. Nearly all the rates are of silanes and germanes, and none is of Mo, W, Ru, Rh or Ir, nor of an exchange between centres, a silylation, an addition to an oxo or a transfer of O."], "members": [{"member": "W(CH3)6 + SiCl2 → W(SiCl2CH3)(CH3)5", "note": "Its own record has doubts.", "ωB97M-V": -8.2, "PW6B95-D3(BJ)": -16.1, "PBE0-D3(BJ)": -15.4, "r²SCAN-D4": -9.9}, {"member": "W(CH3)6 + SiF2 → W(SiF2CH3)(CH3)5", "note": "Its own record has doubts.", "ωB97M-V": 0.1, "PW6B95-D3(BJ)": -7.4, "PBE0-D3(BJ)": -6.4, "r²SCAN-D4": -5.2}], "agreement": {"margin": 4.0, "all methods": {"on_each_member's_sign": {"agree": 1, "disagree": 0, "too_close_to_tell": 1}, "on_each_pair's_order": {"agree": 1, "disagree": 0}}, "PW6B95-D3(BJ) against ωB97M-V": {"on_each_member's_sign": {"agree": 1, "disagree": 0, "too_close_to_tell": 1}, "on_each_pair's_order": {"agree": 1, "disagree": 0}, "mean_difference": -7.7, "mean_absolute_difference_as_percent_of_the_mean_size": 185.5, "mean_absolute_difference_in_changes_between_members_as_percent_of_their_mean_size": 4.8}, "PBE0-D3(BJ) against ωB97M-V": {"on_each_member's_sign": {"agree": 1, "disagree": 0, "too_close_to_tell": 1}, "on_each_pair's_order": {"agree": 1, "disagree": 0}, "mean_difference": -6.85, "mean_absolute_difference_as_percent_of_the_mean_size": 165.1, "mean_absolute_difference_in_changes_between_members_as_percent_of_their_mean_size": 8.4}, "r²SCAN-D4 against ωB97M-V": {"on_each_member's_sign": {"agree": 1, "disagree": 0, "too_close_to_tell": 1}, "on_each_pair's_order": {"agree": 1, "disagree": 0}, "mean_difference": -3.5, "mean_absolute_difference_as_percent_of_the_mean_size": 84.3, "mean_absolute_difference_in_changes_between_members_as_percent_of_their_mean_size": 43.4}}}]}